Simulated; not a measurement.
{"formula": "MgPd3Sb2", "space_group": "C2/m", "property": "plasma frequency and Fermi velocity", "method": {"name": "r²SCAN", "program": "The DFT code and BoltzTraP2 26.3.1", "known_error": "In our tests on 28 metals, its plasma frequencies missed the measured ones by 13% in the median and were mostly too high, most of all in the magnets Fe and FeSn, at 1.7 and 2.6 times the measured."}, "notes": ["BoltzTraP2 interpolated the bands from 1217 irreducible k-points. The sums over the Fermi surface are at 300 K, without spin–orbit coupling. The plasma frequency is Drude's, unscreened. All electrons are taken to have one mean free path λ, which isn't calculated. Correlations that make electrons heavier are left out."], "caution": "The crystal's structure or ground state is in some doubt; see the notes after the results.", "values": {"plasma_frequency_eV": 3.56, "rms_fermi_velocity_1e5_m_per_s": 5.06, "resistivity_times_mean_free_path_1e-16_ohm_m2": 20.8, "lowest_plasma_frequency_eV": 2.74, "highest_plasma_frequency_eV": 4.28, "resistivity_times_mean_free_path_along_best_axis_1e-16_ohm_m2": 14.9, "resistivity_times_mean_free_path_along_worst_axis_1e-16_ohm_m2": 32.9}, "structure": {"cell": {"a": 18.242, "b": 4.432, "c": 8.542, "beta": 90.65}, "sites": [["Mg", "2a", 0, 0, 0], ["Mg", "4i", 0.1916, 0, 0.7264], ["Pd", "2d", 0, 0.5, 0.5], ["Pd", "4i", -0.0123, 0, 0.3049], ["Pd", "4i", 0.2295, 0, 0.4021], ["Pd", "4i", 0.2985, 0, 0.0675], ["Pd", "4i", 0.4301, 0, 0.8709], ["Sb", "4i", 0.1589, 0, 0.1255], ["Sb", "4i", 0.3587, 0, 0.5766], ["Sb", "4i", 0.4264, 0, 0.2132]], "relaxed_in": "r²SCAN", "starting_structure": "a guess, made by putting other elements into a known structure and scaling its cell"}, "ground_state": {"method": "r²SCAN", "program": "dft", "energy_above_hull_meV_per_atom": 95, "magnetic_order": "none"}, "notes_on_the_results": {"notes": ["The plasma frequency is 4.28 eV along b, 3.50 at 6° from the normal to the ab plane and 2.74 at 6° from a, with a root mean square of 3.56. On their own k-mesh, these sums have 0.36 states per eV and atom at the Fermi level.", "The resistivity times λ is 14.9 × 10⁻¹⁶ Ω m² along b, 21.3 at 3° from the normal to the ab plane and 32.9 at 3° from a, with a harmonic mean of 20.8.", "The remaining notes are on the crystal's structure and ground state.", "The crystal's relaxation moved far from the starting structure."]}, "run_times": {"this_property": ["r²SCAN single point with band energies, 8 runs (18 atoms, 150 k-points): from 23 s (bands at 69 k-points) to 2.6 min (bands at 608 k-points) on 16 vCPUs (Intel Xeon), summing to 12 min.", "BoltzTraP2, band interpolation and Boltzmann transport, 4 runs (18 atoms, 9 bands): from 3 s (69 irreducible k-points) to 9 s (1,217 irreducible k-points) on 4 vCPUs (AMD EPYC), summing to 18 s.", "Together these used 3.1 vCPU-hours."]}}